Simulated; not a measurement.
{"formula": "MnCmOTe2", "space_group": "C2/m", "property": "magnetic ground state among collinear orders", "method": {"name": "r²SCAN", "program": "dft", "known_error": "On compounds of Ce, Yb and the actinides in our tests, it told rightly whether a magnet has a net moment or is an antiferromagnet in 29 of 41, and gave moments to 30 of 43 that have no magnetic order."}, "notes": ["The moments are spins alone, and a site's is that within a sphere whose radius is about 0.4 of its atom's shortest bond.", "A label such as Mn1 counts that element's sites, in the structure's order.", "The values with spin–orbit coupling rest on a further run, with no atom moved and the spins started along c. All the others leave it out.", "The polarisation is averaged over about 0.1 eV.", "Moments that are too large can reverse the polarisation's sign, as they do in iron.", "Nearly all the compounds of Cm from which the hull is built are copies of like elements' compounds, so a missing competing phase is likelier than usual.", "In our tests r²SCAN made most magnetic metals' net moments too large, a few by over half. A weak moment can be several times too large, and even a large one may not be real."], "caution": "Some of these results are doubtful; see the notes after them.", "structure": {"cell": {"a": 12.056, "b": 3.984, "c": 9.545, "beta": 94.25}, "sites": [["Mn", "2a", 0, 0, 0], ["Mn", "2d", 0, 0.5, 0.5], ["Cm", "4i", 0.2198, 0, 0.343], ["O", "4i", 0.3277, 0, 0.5519], ["Te", "4i", 0.0561, 0, 0.7065], ["Te", "4i", 0.3517, 0, 0.943]], "relaxed_in": "r²SCAN", "starting_structure": "a guess, made by putting other elements into another crystal's structure, with its cell estimated from like compounds, by learned potentials and a fit to DFT's volumes"}, "values": {"magnetic_order": "ferrimagnetic", "kind_of_order_is_decided_in_this_method": false, "net_moment_μB_per_formula_unit": 4.12, "magnetisation_T": 0.42, "site_moments_μB": {"Mn1": 3.92, "Mn2": 3.95, "Cm": [6.34, -6.3], "O": 0.04, "Te1": [-0.03, -0.05], "Te2": -0.14}, "spin_polarisation_at_fermi_level_percent": 68, "with_spin_orbit": {"sizes_of_spin_moments_μB": {"Mn": 3.94, "Cm": 6.15, "Te": {"from": 0.02, "to": 0.14}}, "net_spin_moment_μB_per_formula_unit": 4.14}, "without_it_on_the_same_k_points": {"sizes_of_spin_moments_μB": {"Mn": 3.93, "Cm": 6.32, "Te": {"from": 0.03, "to": 0.15}}, "net_spin_moment_μB_per_formula_unit": 4.1}, "list_of_orders": [{"order": "the ground state's order (spins opposed in half of the Cm–Mn2 pairs at 3.60 Å, all of the Cm–Cm pairs at 3.64 Å, half of the Cm–Mn1 pairs at 5.70 Å, all of the Cm–Cm pairs at 6.31 Å and none at 6.36 Å)", "energy_meV_per_magnetic_atom": -14.1}, {"order": "Cm opposed to Mn (spins opposed in all of the Cm–Mn2 pairs at 3.60 Å, none of the Cm–Cm pairs at 3.64 Å, all of the Cm–Mn1 pairs at 5.70 Å, none of the Cm–Cm pairs at 6.31 Å and none at 6.36 Å)", "energy_meV_per_magnetic_atom": -12.4}, {"order": "spins opposed in none of the Cm–Mn2 pairs at 3.60 Å, all of the Cm–Cm pairs at 3.64 Å, all of the Cm–Mn1 pairs at 5.70 Å, none of the Cm–Cm pairs at 6.31 Å and all at 6.36 Å", "energy_meV_per_magnetic_atom": -5.4}, {"order": "parallel spins", "energy_meV_per_magnetic_atom": 0}]}, "ground_state": {"method": "r²SCAN", "program": "dft", "energy_above_hull_meV_per_atom": 93}, "notes_on_the_results": {"notes": ["By their coarse meshes of k-points, the list's energies can be several meV off.", "The magnetic order is undecided, since the lowest states are too close to rank with confidence. One of them has a net moment of 2.9 μB per formula unit, and the values are for another. Spins are opposed in half of the Cm–Mn2 pairs at 3.59 Å and in all of the Cm–Cm pairs at 3.63 Å. The pairs that Te bridges at over 140° are Cm–Te–Cm at 6.35 Å (141°), all parallel.", "This is the lowest state found from 14 collinear starts. The list's distances and energies, per Mn or Cm atom, are from rougher runs with fewer k-points, on the structure relaxed from parallel spins. With the two compared states relaxed and with the full k-points, this state lies 15.9 meV per Mn or Cm atom below parallel spins. The list leaves out further states, from +2.6 up.", "In its magnetic order, a distortion shifts atoms by up to 0.02 Å, which is averaged out in the structure that is given."]}}